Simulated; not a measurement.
{"formula": "Mn4GeSe8", "space_group": "F-43m", "property": "magnetic ground state among collinear orders", "method": {"name": "r²SCAN", "program": "dft", "known_error": "On metals of V to Ni other than oxides and halides in our tests, it told rightly whether a magnet has a net moment or is an antiferromagnet in 82 of 96, made strong magnets' net moments 14% too large on average, and gave moments to 13 of 22 that have no magnetic order. Its competing phases and elements may have used any of our builds. Put on one zero, their energies agreed within 0.13 meV per atom in nine of ten, but about one magnetic run in fifty ended in another state."}, "notes": ["The moments are spins alone, and a site's is that within a sphere whose radius is about 0.4 of its atom's shortest bond.", "A label such as Se1 counts that element's sites, in the structure's order.", "The polarisation is averaged over about 0.1 eV.", "Moments that are too large can reverse the polarisation's sign, as they do in iron.", "In our tests r²SCAN made most magnetic metals' net moments too large, a few by over half. A weak moment can be several times too large, and even a large one may not be real.", "Without a U, r²SCAN can turn an insulating sulfide or selenide with moments into a metal, as r²SCAN did GaV₄S₈ in our tests, though most such metals had no gap in HSE06 either."], "caution": "Some of these results are doubtful; see the notes after them.", "structure": {"cell": {"a": 10.528}, "sites": [["Mn", "16e", 0.3841, 0.3841, 0.3841], ["Ge", "4a", 0, 0, 0], ["Se", "16e", 0.1359, 0.1359, 0.1359], ["Se", "16e", 0.6221, 0.6221, 0.6221]], "relaxed_in": "r²SCAN", "starting_structure": "a guess, made by putting other elements into another crystal's structure, and relaxing or resizing it with learned potentials"}, "values": {"magnetic_order": "ferromagnetic", "kind_of_order_is_decided_in_this_method": true, "net_moment_μB_per_formula_unit": 15.06, "magnetisation_T": 0.6, "site_moments_μB": {"Mn": 3.81, "Se1": -0.08, "Se2": -0.15}, "spin_polarisation_at_fermi_level_percent": 66, "list_of_orders": [{"order": "parallel spins", "energy_meV_per_magnetic_atom": 0}, {"order": "spins opposed in half of the Mn–Mn pairs at 3.45 Å, none at 3.99 Å and half at 6.45 Å", "energy_meV_per_magnetic_atom": 47}, {"order": "spins opposed in 2/3 of the Mn–Mn pairs at 3.45 Å, none at 3.99 Å and 2/3 at 6.45 Å", "energy_meV_per_magnetic_atom": 48}, {"order": "spins opposed in 2/3 of the Mn–Mn pairs at 3.45 Å, 2/3 at 3.99 Å and 2/3 at 6.45 Å", "energy_meV_per_magnetic_atom": 55}]}, "ground_state": {"method": "r²SCAN", "program": "dft", "energy_above_hull_meV_per_atom": 50}, "notes_on_the_results": {"notes": ["By their coarse meshes of k-points, the list's energies can be several meV off.", "This is the lowest state found from six collinear starts. The list's distances and energies, per Mn, are from rougher runs with fewer k-points, on the structure relaxed from parallel spins. With the two compared states relaxed and with the full k-points, the best other state (spins opposed in 2/3 of the pairs at 3.45 Å, none at 3.99 Å and 2/3 at 6.45 Å) lies 35 meV per Mn higher. The list leaves out further states, from +99 up."]}}